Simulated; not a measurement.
{"formula": "Cs3MoReO8", "space_group": "R3m", "property": "band gap", "method": {"name": "HSE06, without phonons or spin–orbit coupling, but for the values that name the coupling", "program": "dft"}, "notes": ["HSE06's band edges were sought on its k-mesh, at points where the ground state's bands lie at or near their edges, and where its own levels pointed to a narrower gap. So a place that symmetry doesn't fix is usually taken from those bands, and is only rough.", "The change that spin–orbit coupling makes to the gap is from HSE06 made self-consistent with it.", "Coordinates of k are in the reciprocal axes of the conventional cell."], "values": {"band_gap_eV": 4.65, "gap_type": "indirect, but nearly direct", "valence_top_at": "near k = (0.29, 0.29, 1.5)", "conduction_bottom_at": "zone-boundary point k = (0.5, 0, 0.5)", "least_direct_gap_eV": 4.66, "least_direct_gap_at": "zone-boundary point k = (0.5, 0, 0.5)", "band_gap_with_spin_orbit_eV": 4.62, "least_direct_gap_with_spin_orbit_eV": 4.64}, "structure": {"cell": {"a": 6.449, "c": 23.338}, "sites": [["Cs", "3a", 0, 0, 0], ["Cs", "3a", 0, 0, 0.1913], ["Cs", "3a", 0, 0, 0.4013], ["Mo", "3a", 0, 0, 0.7902], ["Re", "3a", 0, 0, 0.6043], ["O", "3a", 0, 0, 0.5305], ["O", "3a", 0, 0, 0.866], ["O", "9b", 0.1491, 0.8509, 0.7642], ["O", "9b", 0.187, 0.813, 0.2955]], "relaxed_in": "r²SCAN", "starting_structure": "a guess, made by putting other elements into another crystal's structure, and relaxing or resizing it with learned potentials"}, "ground_state": {"method": "r²SCAN", "program": "dft", "energy_above_hull_meV_per_atom": 0, "band_gap_eV": 3.58, "band_gap_with_spin_orbit_eV": 3.55, "magnetic_order": "none"}, "notes_on_the_results": {"on_the_method": {"known_error": "In our tests on 35 oxides of early transition metals to which it gave over 4 eV, HSE06's gap was always wider than the measured one, mostly an edge of absorption, by 1.0 eV on average."}}, "run_times": {"this_property": ["HSE06 single point with band energies, 2 runs (13 atoms): 20 s (16 k-points, bands at 2 k-points) and 21 s (25 k-points, bands at 4 k-points) on 16 vCPUs (Intel Xeon).", "HSE06+SOC single point with band energies (13 atoms, 16 k-points, bands at 2 k-points): 74 s on 16 vCPUs (AMD EPYC).", "Together these used 31 vCPU-minutes."]}}